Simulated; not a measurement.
{"formula": "PdPtSi2", "space_group": "P2_1/m", "property": "plasma frequency and Fermi velocity", "method": {"name": "r²SCAN", "program": "The DFT code and BoltzTraP2 26.3.1", "known_error": "In our tests on 28 metals, its plasma frequencies missed the measured ones by 13% in the median and were mostly too high, most of all in the magnets Fe and FeSn, at 1.7 and 2.6 times the measured."}, "notes": ["BoltzTraP2 interpolated the bands from 1220 irreducible k-points. The sums over the Fermi surface are at 300 K, without spin–orbit coupling. The plasma frequency is Drude's, unscreened. All electrons are taken to have one mean free path λ, which isn't calculated. Correlations that make electrons heavier are left out."], "values": {"plasma_frequency_eV": 4.94, "rms_fermi_velocity_1e5_m_per_s": 7.64, "resistivity_times_mean_free_path_1e-16_ohm_m2": 16.0, "lowest_plasma_frequency_eV": 4.32, "highest_plasma_frequency_eV": 5.36, "resistivity_times_mean_free_path_along_best_axis_1e-16_ohm_m2": 13.5, "resistivity_times_mean_free_path_along_worst_axis_1e-16_ohm_m2": 20.3}, "structure": {"cell": {"a": 5.581, "b": 3.557, "c": 6.019, "beta": 89.82}, "sites": [["Pd", "2e", 0.0013, 0.25, 0.1906], ["Pt", "2e", 0.5005, 0.25, 0.3045], ["Si", "2e", 0.3239, 0.25, 0.9202], ["Si", "2e", 0.8192, 0.25, 0.578]], "relaxed_in": "r²SCAN", "starting_structure": "a guess, made by putting other elements into another crystal's structure, and relaxing or resizing it with learned potentials"}, "ground_state": {"method": "r²SCAN", "program": "dft", "energy_above_hull_meV_per_atom": 0, "magnetic_order": "none"}, "notes_on_the_results": {"notes": ["The plasma frequency is 5.36 eV along a, 5.09 along b and 4.32 along c, with a root mean square of 4.94. On their own k-mesh, these sums have 0.24 states per eV and atom at the Fermi level.", "The resistivity times λ is 13.5 × 10⁻¹⁶ Ω m² at 2° from a, 15.8 along b and 20.3 at 2° from the normal to the ab plane, with a harmonic mean of 16.0."]}, "run_times": {"this_property": ["r²SCAN single point with band energies, 5 runs (8 atoms, 400 k-points): from 8 s (bands at 171 k-points) to 16 s (bands at 1,220 k-points) on 16 vCPUs (AMD EPYC), summing to 54 s.", "BoltzTraP2, band interpolation and Boltzmann transport, 3 runs (8 atoms, 4 bands): from 9 s (462 irreducible k-points) to 11 s (1,220 irreducible k-points) on 4 vCPUs (AMD EPYC), summing to 30 s.", "Together these used 16 vCPU-minutes."]}}